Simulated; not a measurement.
{"reaction": "MoH2Cp2 + Si(NH2)4 → MoH(NH2)Cp2 + SiH(NH2)3", "site": "Si(NH2)4 stands for an amino group. The surface is silicon nitride.", "what": "Exchange. It breaks Mo–H and Si–N, and makes Mo–N and Si–H.", "abbreviations": {"Cp": "cyclopentadienyl, C5H5"}, "about": "In area-selective deposition, unwanted growth often starts at a few sites or flaws of the surface that should stay bare. This is one first reaction at such a site, of a precursor, a fragment of one, an inhibitor, a co-reactant or a by-product. The second reactant is a small molecule that stands for one site of a surface, and its other groups only cap the bonds that would go on into the solid. It's free in the gas, so it lacks the solid's stiffness, crowding and neighbouring sites, and a cap that bends round and binds can set a value or a trend. Each molecule is taken as a monomer, though some dimerise, as many of Al's do. The entropies and rates are those of two free molecules, so they don't give a chance of sticking to a surface. The reaction was listed by rule, so the same pair may react faster in another way, and its molecules may never have been made. A complex may be held by a cap, and needn't be the lowest. Formulas show which atoms were joined at the start, and no multiple bonds.", "method": {"program": "PySCF 2.15.1, in Gaussian basis sets with density fitting. Elements beyond Kr have scalar-relativistic core potentials, and lighter ones no relativity.", "search": "The learned potential OrbMol-v2 searched each molecule's shapes, conformers and spins. It sought the path from random guesses with the bonds half made, and by drawing the free molecules together, and followed each saddle down on both sides. Isomers of one complex are taken to interconvert freely.", "structures": "The lowest few forms of each molecule and the lowest path's saddles were relaxed in ωB97X-D3(BJ), in def2-TZVP with def2-SVP on C and H. So were that path's intermediates, and the reactants' complex and the deepest one where the potential binds them by over 34 kJ/mol, in one whole spin. That functional also gave the harmonic vibrations (by finite differences), the dipoles, the Mayer bond orders and the Hirshfeld charges, whose free atoms are spherical, spin-restricted Hartree–Fock ones.", "energies": "Single points on those structures in def2-TZVPD, with no counterpoise correction. ωB97M-V is the main method, and each molecule has the spin that is lowest in it. Open shells are unrestricted, and so is a singlet saddle, pair's complex or molecule with a partly filled d shell, where ωB97X-D3(BJ) finds that lower. Those states were tested for stability only in that functional, from which the others start. The d⁰ molecules of Cr, Ru and Os were tested too, unless a doubt says otherwise, but are taken as open shells only where all four functionals prefer that by 8 kJ/mol or more, since exact exchange favours it. Other singlet molecules are restricted and untested. r²SCAN has no exact exchange, and usually puts barriers too low. Spin–orbit coupling is left out, but for the levels of free O, OH and halogen atoms, which are from separate first-order PBE0 runs in our DFT code.", "thermal_terms": "Ideal gases at 1 bar, of rigid rotors with unscaled harmonic vibrations, each in one conformer. The entropy of modes under about 100 cm⁻¹ is damped by Grimme's formula. All the methods share these terms.", "rates": "Transition-state theory from the free reactants over each saddle, with Eckart's tunnelling. That is in series with their meeting, as hard spheres 5 Å across, and with the products' parting, by detailed balance with such a meeting (or for a single product, with its falling apart at kT/h). They're forward rates, in the limit of high pressure, with any complex in a steady state. An error of 10 kJ/mol changes one eightfold at 300 °C. The shared entropies' error can be tenfold too, and isn't in the spread."}, "known_errors": ["Against measurements on small molecules, ωB97M-V missed three of our five marks. Its reaction enthalpies are off by 7 kJ/mol on average (8%) in 27 cases with no transition metal, which passed, and by 20 (24%) in 14 with one, which missed. Its 16 rates of abstraction are off threefold on average, which passed. Its 12 other rates are off twentyfold, and their changes between like cases by 106%, which missed. The worst are its only two of transition metals: Ti(NMe2)4 with NH3 is ten million times too slow, for no known reason, and Fe(CO)4 with H2, which changes spin, 20,000 times too fast. Its 20 activation energies are off by 7 kJ/mol (42%), which missed. In that order CCSD(T), which lacks that Ti case, is off by 6%, 16%, elevenfold, eightfold and 21%. Four more cases have no calculated rate. Nearly all the rates are of silanes and germanes, and none is of Mo, W, Ru, Rh or Ir, nor of an exchange between centres, a silylation, an addition to an oxo or a transfer of O.", "In 47 random cases with a rate, most of them small, a separate search from other random starts gave one over ten times higher in 1 (2%), by 300,000 times, and over ten times lower in 2.", "DFT refines only the potential's lowest saddle for a stage, unless that fails. ", "No site's model was checked against a measurement on a surface. So a small difference between two sites may be chance."], "molecules": {"MoH2Cp2": {"spin": "singlet", "reacting_bonds": ["Mo–H 1.67 Å, order 0.84"], "charges_e": ["Mo +0.35"], "dipole_D": 1.38, "symmetry_number": 2}, "Si(NH2)4": {"spin": "singlet", "reacting_bonds": ["Si–N 1.72 Å, order 1.18"], "charges_e": ["Si +0.46"], "dipole_D": 0.01, "symmetry_number": 4}, "MoH(NH2)Cp2": {"spin": "singlet", "reacting_bonds": ["Mo–N 2.08 Å, order 0.96"], "charges_e": ["Mo +0.47"], "dipole_D": 2.04, "symmetry_number": 1}, "SiH(NH2)3": {"spin": "singlet", "reacting_bonds": ["Si–H 1.49 Å, order 0.95"], "charges_e": ["Si +0.42"], "dipole_D": 1.11, "symmetry_number": 1}}, "reaction_enthalpy_at_298_K_kJ_mol": {"ωB97M-V": 141.7, "PW6B95-D3(BJ)": 134.2, "PBE0-D3(BJ)": 138.9, "r²SCAN-D4": 134.3, "range": "7.5 kJ/mol, 5% of their mean size", "signs": "agree"}, "of_which_zero_point_kJ_mol": -0.7, "reaction_entropy_at_298_K_J_mol_K": 26.8, "ωB97M-V_reaction_free_energy_at_1_bar_kJ_mol": {"100 °C": 131.8, "200 °C": 129.3, "300 °C": 126.8, "400 °C": 124.3}, "paths": [{"whole_spin": "singlet", "tries": 200, "path": "The lowest found. A lower one may exist.", "stages": [{"saddle_between": "the reactants' complex and the products' complex, by descents in DFT", "imaginary_mode_cm-1": "237i", "enthalpy_over_the_free_reactants_at_298_K_kJ_mol": {"ωB97M-V": 225.4, "PW6B95-D3(BJ)": 213.4, "PBE0-D3(BJ)": 212.4, "r²SCAN-D4": 206.9, "range": "18.5 kJ/mol, 9% of their mean size", "signs": "agree"}, "of_which_zero_point_kJ_mol": 9.3, "entropy_at_298_K_J_mol_K": -190.6, "parting": ["Mo–H 2.22 Å, order 0.35", "Si–N 1.87 Å, order 0.74"], "forming": ["Mo–N 2.17 Å, order 0.59", "Si–H 1.65 Å, order 0.63"], "other_bonds_between_the_two": ["Mo–Si 3.18 Å, order 0.15"], "charge_on_the_first_reactants_atoms_e": 0.16, "structure_Å": "Mo 0.00 0.00 0.00; C -0.31 -2.63 0.98; H -1.10 -3.00 1.63; C 0.97 -2.32 1.33; H 1.41 -2.39 2.33; C 1.61 -1.68 0.18; H 2.68 -1.45 0.13; C 0.76 -1.82 -0.95; H 1.03 -1.74 -2.00; C -0.52 -2.19 -0.41; H -1.39 -2.44 -1.01; C 1.92 1.21 -0.07; H 2.90 0.79 0.14; C 1.11 1.92 0.87; H 1.33 2.04 1.92; C -0.05 2.36 0.21; H -0.87 2.87 0.70; C 0.01 1.92 -1.15; H -0.71 2.15 -1.92; C 1.26 1.22 -1.34; H 1.66 0.86 -2.29; H -0.80 -0.11 -1.43; H -0.27 -0.03 2.20; N -2.03 0.26 0.72; H -2.61 -0.54 0.47; H -2.53 1.06 0.36; Si -1.84 0.33 2.58; N -3.56 0.71 2.94; H -3.92 1.60 2.64; H -4.25 0.00 2.73; N -1.92 -1.22 3.36; H -2.63 -1.36 4.07; H -1.07 -1.71 3.58; N -1.29 1.90 3.13; H -0.32 1.99 3.40; H -1.89 2.36 3.80"}], "lowest_complexes_found": [{"what": "the products' complex", "enthalpy_over_the_free_reactants_at_298_K_kJ_mol": {"ωB97M-V": 112.7, "PW6B95-D3(BJ)": 104.9, "PBE0-D3(BJ)": 108.7, "r²SCAN-D4": 106.7, "range": "7.8 kJ/mol, 7% of their mean size", "signs": "agree"}, "entropy_at_298_K_J_mol_K": -147.9, "parting": ["Mo–H 4.11 Å, order 0.00", "Si–N 3.81 Å, order 0.00"], "forming": ["Mo–N 2.11 Å, order 0.90", "Si–H 1.49 Å, order 0.93"], "charge_on_the_first_reactants_atoms_e": 0.22}]}], "rates": {"°C": [100, 200, 300, 400], "log10_rate_constant_cm3_per_molecule_and_s": {"ωB97M-V": [-48.0, -41.2, -36.8, -33.6], "PW6B95-D3(BJ)": [-46.3, -39.9, -35.7, -32.7], "PBE0-D3(BJ)": [-46.2, -39.8, -35.6, -32.6], "r²SCAN-D4": [-45.4, -39.2, -35.1, -32.2], "range": [2.6, 2.0, 1.7, 1.4]}, "ωB97M-V_log10_chance_per_collision": [-38.4, -31.7, -27.3, -24.2], "ωB97M-V_limited_at_300_°C_by": "a saddle", "ωB97M-V_tunnelling_factor_at_the_highest_saddle": [1.0, 1.0, 1.0, 1.0]}, "run_times": ["search over shapes, conformers and spins, with the learned potential OrbMol-v2, 3 runs (11 to 23 atoms): 30 to 127 s each on 4 vCPUs (AMD EPYC, Intel Xeon).", "ωB97X-D3(BJ) relaxations and vibrations, and single points in four functionals, in PySCF, 4 runs (11 to 25 atoms): 147 to 4,448 s each on 8 vCPUs (AMD EPYC).", "search over shapes, conformers and spins, with the learned potential OrbMol-v2 (25 atoms): 219 s on 16 vCPUs (AMD EPYC).", "search for a reaction's path, with the learned potential OrbMol-v2, 2 runs (36 atoms): 3,867 to 4,142 s each on 16 vCPUs (AMD EPYC).", "ωB97X-D3(BJ) saddle search and vibrations, and single points in four functionals, in PySCF (36 atoms): 11,578 s on 32 vCPUs (AMD EPYC).", "ωB97X-D3(BJ) relaxation of a complex, its vibrations, and single points in four functionals, in PySCF (36 atoms): 5,800 s on 32 vCPUs (AMD EPYC)."]}